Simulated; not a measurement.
{"material": "Pmc2₁ AlGaN₂(100) [wurtzite (11-20)] on Pnna SnWO₄(010)", "family": "junctions of semiconductors and insulators", "design": {"substrate": "SnWO4", "film": "AlGaN2", "fit": 1}, "method": "One abrupt interface between two stoichiometric slabs in vacuum, at 0 K, with the film strained to the substrate. Indices are on the axes of each space group's standard setting. Each crystal was relaxed beforehand in r²SCAN+rVV10 in VASP. The learned potential PET-MAD ranked its faces and endings, and with D3 chose the arrangement, and but for magnetic metals and some other magnets set the film's thinning and inner displacements and each slab's far face, which DFT holds as they are. r²SCAN+rVV10 in our DFT code (PAW, 480 eV, dipole correction) relaxed up to 6 Å on each side of the interface, and the same atoms of each slab alone, for up to three pairs of endings. The values are those of the pair with the highest work of separation less the cost of its two cuts, which is the potential's less what the bare slabs gain in DFT. Band edges are those of the unstrained bulk crystals in HSE06, plus any spin–orbit shift from r²SCAN in VASP, lined up by the atoms' potentials in each slab's middle, and followed to the interface along any field there.", "check_against_measurements": {"summary": "The valence offsets were compared with published measurements on 103 pairs, whatever face was measured, and the conduction offsets on 40, many of them derived from measured gaps. They were 0.91 and 0.93 eV off (root mean square). Half of the valence offsets were within 0.38 eV, but 19 missed by over 1 eV, and the worst by 3.9 eV. Sorted afterwards, those with a face that is said to be made neutral by a partly filled plane, or with a warning of a field, did no better than predicting no change, and those with a gap of over 6 eV were about 1.2 eV off. The work and the dipole are unchecked. About a fifth of the library was added after this comparison: most of its magnets, ordered alloys and semimetals, every crystal of over 24 atoms, and those with Pr, Nd or a noble gas.", "properties": {"valence offset": {"bar": "missed, with a mean error in a change of 0.92 eV, against a bar of 0.35 and 1.76 for predicting no change", "least_change_taken_as_resolved": "0.95 eV"}, "conduction offset": {"bar": "missed, with a mean error in a change of 0.70 eV, against a bar of 0.35 and 1.42 for predicting no change", "least_change_taken_as_resolved": "0.95 eV"}}}, "warnings": ["Under this face, AlGaN₂'s ordered cell has planes with unlike shares of Ga and Al, where a random alloy's are alike. So its bare levels and the values belong to this ordering and ending, and needn't be the alloy's.", "AlGaN₂ is a small ordered cell, which stands for a crystal whose mixed atoms are usually disordered. Its gap and band edges may differ from a random one's by a few tenths of an eV.", "Nothing tests how far the two crystals would react in time, or whether this interface could be grown. Other faces, endings or oxygen contents can give very different values."], "caution": "Some of these results are doubtful; see the notes after them.", "substrate": {"formula": "SnWO4", "space_group": "Pnna", "lattice_lengths_A": [5.564, 11.667, 4.98], "face": "(010)", "cells_in_the_ending": 1, "outer_planes_before_relaxing": "Sn, O₂ at 1.2 Å, O₂ at 2.4 Å, W₂ at 2.9 Å (the cut goes through a plane of Sn₂, and leaves it partly filled, with Sn)", "on_the_relaxed_bare_face": "each element's outermost atom lies at a depth of 0.0 Å for Sn, 0.8 Å for O and 2.5 Å for W", "hse06_gap_eV": 1.78, "r2scan_rvv10_gap_without_spin_orbit_coupling_eV": 1.25, "spin_orbit_coupling_included": true, "bare_ionisation_energy_eV": 5.54, "bare_electron_affinity_eV": 3.76}, "film": {"formula": "AlGaN2", "space_group": "Pmc2_1", "lattice_lengths_A": [3.141, 5.435, 5.088], "face": "(100)", "cells_in_the_ending": 1, "outer_planes_before_relaxing": "Al₂N₂, Ga₂N₂ at 1.6 Å", "on_the_relaxed_bare_face": "each element's outermost atom lies at a depth of 0.0 Å for N, 0.2 Å for Al and 1.5 Å for Ga", "note": "The lattice lengths are the unstrained crystal's, and the bare levels the strained film's.", "hse06_gap_eV": 4.39, "r2scan_rvv10_gap_without_spin_orbit_coupling_eV": 3.55, "spin_orbit_coupling_included": true, "bare_ionisation_energy_eV": 6.68, "bare_electron_affinity_eV": 2.29}, "fit": "1 cell of AlGaN₂(100) on 1 of SnWO₄(010), with [001] along [001], in 27.7 Å² and 96 atoms; the film is strained by +2.4% and −2.1% in the plane and −0.1% along its normal", "values": {"valence_offset_eV": 0.23, "conduction_offset_eV": 2.84, "work_of_separation_J_per_m2": 1.0, "shortest_distance_across_A": 1.86, "interface_dipole_eV": 1.37, "alignment": "staggered (type II), with the lower conduction edge in SnWO₄ and the higher valence edge in AlGaN₂"}, "standard_errors": {}, "definitions": {"valence_offset_eV": "The film's valence edge less the substrate's.", "conduction_offset_eV": "The film's conduction edge less the substrate's.", "work_of_separation_J_per_m2": "The energy to part the interface into two relaxed slabs, with the film still strained.", "shortest_distance_across_A": "The shortest distance between an atom of the substrate and one of the film.", "interface_dipole_eV": "How far joining raises the film's levels against the substrate's, from where a common vacuum level puts them."}, "search": ["the learned potential PET-MAD, with D3's dispersion, relaxed 32 placings of 2 pairs of endings, and has a work of separation of 1.09 J/m² for this one", "SnWO₄ ends, before relaxing and in one cell of its face, in Sn, O₂ at 1.2 Å, O₂ at 2.4 Å, W₂ at 2.9 Å (the cut goes through a plane of Sn₂, and leaves it partly filled, with Sn)", "AlGaN₂ ends, before relaxing and in one cell of its face, in Al₂N₂, Ga₂N₂ at 1.6 Å", "AlGaN₂'s indices are on its ordered cell's axes, and its (100) is the (11-20) face of its parent wurtzite"], "other_endings": ["in the same DFT with AlGaN₂ ending in Ga₂N₂, Al₂N₂ at 1.6 Å, which ranks 0.12 J/m² behind: valence offset −1.16 eV, conduction offset +1.45 eV, dipole +0.29 eV and work of separation 0.88 J/m², with a bare ionisation energy of 6.99 eV for AlGaN₂ and N–Sn nearest across (its joined cell's furthest atom, of Sn, moved 0.45 Å)"], "bonding": "shortest distance across 1.86 Å (Al–O, the film's atom first); contacts within 1.17 times their covalent radii and 0.7 Å of both atoms' shortest: Al–O 7.2 per nm² at 1.86–1.91 Å, N–Sn 3.6 per nm² at 2.07 Å", "structure": {"cell_A": [[4.98, 0.0, 0.0], [0.0, 5.564, 0.0], [0.0, 0.0, 56.0]], "symbols": "Sn O O O O W W O O O O Sn Sn O O O O W W O O O O Sn Sn O O O O W W O O O O Sn Sn O O O O W W O O O O Sn Ga Ga N N Al Al N N Ga Ga N N Al Al N N Ga Ga N N Al Al N N Ga Ga N N Al Al N N Ga Ga N N Al Al N N Ga Ga N N Al Al N N", "substrate_atoms": 48, "positions_from_the_learned_potential_A": [[3.76, 3.9, 7.56], [0.46, 4.72, 8.46], [4.38, 2.09, 8.41], [2.32, 0.75, 9.54], [2.75, 3.66, 9.5], [3.7, 1.72, 10.07], [1.23, 4.56, 10.12], [4.81, 0.43, 10.65], [0.26, 3.18, 10.68], [1.99, 5.02, 11.81], [2.98, 2.25, 11.74], [3.59, 4.17, 12.98], [1.39, 1.39, 12.98], [2.98, 0.55, 14.19], [2.0, 3.33, 14.19], [4.98, 4.86, 15.33], [0.0, 2.08, 15.33], [1.24, 3.68, 15.89], [3.73, 0.89, 15.89], [2.49, 4.86, 16.45], [2.49, 2.08, 16.45], [4.49, 0.55, 17.59], [0.49, 3.33, 17.59], [3.88, 4.17, 18.81], [1.1, 1.39, 18.81], [0.49, 5.01, 20.03], [4.49, 2.23, 20.03], [2.49, 0.7, 21.17], [2.49, 3.48, 21.17], [3.73, 1.89, 21.73], [1.24, 4.67, 21.73], [0.0, 0.7, 22.28], [4.98, 3.48, 22.28], [2.0, 5.01, 23.43], [2.98, 2.23, 23.43], [3.59, 4.17, 24.64], [1.39, 1.39, 24.64], [3.1, 0.65, 25.82], [1.94, 3.46, 25.89], [4.67, 4.59, 27.23], [0.21, 1.83, 27.35], [1.14, 3.52, 27.6], [3.62, 0.74, 27.59], [2.09, 5.21, 28.03], [2.72, 2.22, 28.0], [4.05, 0.36, 29.57], [1.0, 3.42, 29.41], [1.15, 0.83, 29.75], [3.38, 2.26, 48.25], [0.89, 0.76, 48.25], [1.57, 2.47, 48.44], [4.06, 0.55, 48.44], [1.0, 3.39, 46.94], [3.49, 5.19, 46.94], [4.1, 3.41, 46.91], [1.61, 5.17, 46.91], [3.49, 2.43, 45.31], [1.0, 0.59, 45.31], [1.54, 2.47, 45.34], [4.03, 0.55, 45.34], [1.0, 3.37, 43.76], [3.48, 5.21, 43.76], [4.09, 3.42, 43.77], [1.6, 5.17, 43.77], [3.49, 2.44, 42.2], [1.0, 0.58, 42.2], [1.54, 2.46, 42.2], [4.03, 0.56, 42.2], [1.0, 3.37, 40.63], [3.49, 5.21, 40.63], [4.1, 3.41, 40.63], [1.61, 5.17, 40.63], [3.49, 2.44, 39.06], [1.0, 0.58, 39.06], [1.54, 2.46, 39.06], [4.03, 0.56, 39.06], [1.0, 3.37, 37.49], [3.49, 5.21, 37.49], [4.1, 3.41, 37.49], [1.61, 5.17, 37.5], [3.49, 2.44, 35.92], [1.0, 0.59, 35.94], [1.54, 2.47, 35.92], [4.04, 0.56, 35.93], [0.99, 3.38, 34.35], [3.5, 5.21, 34.35], [4.09, 3.42, 34.38], [1.61, 5.18, 34.39], [3.49, 2.46, 32.76], [1.0, 0.63, 32.87], [1.55, 2.48, 32.76], [4.05, 0.58, 32.78], [0.91, 3.48, 31.26], [3.53, 5.15, 31.24], [4.1, 3.45, 31.32], [1.66, 5.19, 31.36]], "relaxed_positions_A": [[3.76, 3.9, 7.56], [0.46, 4.72, 8.46], [4.38, 2.09, 8.41], [2.32, 0.75, 9.54], [2.75, 3.66, 9.5], [3.7, 1.72, 10.07], [1.23, 4.56, 10.12], [4.81, 0.43, 10.65], [0.26, 3.18, 10.68], [1.99, 5.02, 11.81], [2.98, 2.25, 11.74], [3.59, 4.17, 12.98], [1.39, 1.39, 12.98], [2.98, 0.55, 14.19], [2.0, 3.33, 14.19], [4.98, 4.86, 15.33], [0.0, 2.08, 15.33], [1.24, 3.68, 15.89], [3.73, 0.89, 15.89], [2.49, 4.86, 16.45], [2.49, 2.08, 16.45], [4.49, 0.55, 17.59], [0.49, 3.33, 17.59], [3.88, 4.17, 18.81], [1.1, 1.39, 18.81], [0.49, 5.01, 20.03], [4.49, 2.23, 20.03], [2.49, 0.7, 21.17], [2.49, 3.48, 21.17], [3.73, 1.89, 21.73], [1.24, 4.67, 21.73], [0.0, 0.7, 22.28], [4.98, 3.48, 22.28], [2.0, 5.01, 23.43], [2.98, 2.23, 23.43], [3.59, 4.17, 24.64], [1.39, 1.39, 24.64], [3.09, 0.62, 25.79], [1.96, 3.41, 25.84], [4.7, 4.59, 27.15], [0.2, 1.83, 27.27], [1.17, 3.5, 27.58], [3.65, 0.7, 27.55], [2.11, 5.18, 28.02], [2.71, 2.19, 27.99], [4.08, 0.3, 29.53], [0.96, 3.39, 29.37], [1.16, 0.81, 29.71], [3.38, 2.23, 48.23], [0.89, 0.73, 48.23], [1.57, 2.44, 48.41], [4.06, 0.52, 48.41], [1.0, 3.36, 46.91], [3.49, 5.16, 46.91], [4.1, 3.38, 46.88], [1.61, 5.14, 46.88], [3.49, 2.4, 45.28], [1.0, 0.55, 45.29], [1.54, 2.44, 45.31], [4.03, 0.52, 45.31], [1.0, 3.34, 43.74], [3.48, 5.18, 43.74], [4.1, 3.39, 43.74], [1.6, 5.14, 43.74], [3.49, 2.41, 42.17], [1.0, 0.55, 42.18], [1.54, 2.43, 42.18], [4.03, 0.53, 42.17], [1.0, 3.34, 40.61], [3.49, 5.18, 40.61], [4.1, 3.38, 40.61], [1.61, 5.14, 40.61], [3.49, 2.41, 39.04], [1.0, 0.55, 39.04], [1.54, 2.43, 39.04], [4.03, 0.53, 39.04], [1.0, 3.34, 37.47], [3.49, 5.18, 37.47], [4.1, 3.38, 37.47], [1.61, 5.14, 37.47], [3.49, 2.41, 35.9], [1.0, 0.56, 35.91], [1.54, 2.44, 35.89], [4.03, 0.53, 35.9], [0.99, 3.35, 34.33], [3.5, 5.18, 34.32], [4.09, 3.38, 34.35], [1.61, 5.15, 34.35], [3.49, 2.42, 32.74], [1.0, 0.59, 32.83], [1.54, 2.45, 32.74], [4.05, 0.54, 32.74], [0.91, 3.44, 31.22], [3.53, 5.11, 31.2], [4.09, 3.41, 31.29], [1.67, 5.15, 31.31]], "largest_force_eV_per_A": 0.049}, "notes_on_the_results": {"warnings": ["SnWO₄'s bare levels, and so the dipole, are those of its partly filled plane, and may be far from a real surface's. So may the line-up, where the crystals hardly bond.", "The joined cell has next to no gap in r²SCAN, so the offsets depend on how the states there are filled."]}, "run_times": ["structure search with the learned potential PET-MAD and D3 (96 atoms): 286 s on 16 vCPUs (AMD EPYC).", "r²SCAN+rVV10 potentials and edges of a bulk crystal in our DFT code, 2 runs (8 to 24 atoms): 5 to 9 s each on 16 vCPUs (AMD EPYC).", "HSE06 band edges of a bulk crystal in our DFT code (24 atoms): 11 s on 60 vCPUs (AMD EPYC).", "HSE06 band edges of a bulk crystal in our DFT code (8 atoms): 7 s on 16 vCPUs (AMD EPYC).", "r²SCAN+rVV10 relaxation of a slab in our DFT code, 5 runs (48 to 96 atoms): 39 to 521 s each on 16 vCPUs (Intel Xeon).", "r²SCAN+rVV10 single point of a slab in our DFT code, 5 runs (48 to 96 atoms): 12 to 263 s each on 16 vCPUs (Intel Xeon)."]}